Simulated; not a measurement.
{"series": "Guests on sites of Si at the extrinsic stacking fault on (1 1 1) in diamond-cubic Si", "what_changes": "the guest", "about": "These values are gathered from the members' own records, and the series may have further members that aren't given here. A pair of members is compared in the methods that have both. The methods disagree on it if two put it in opposite orders, each by more than any stated margin, and it's otherwise too close to tell if one is within that margin. Signs are counted likewise. A percentage is null where the mean size is within the margin. Agreement between methods doesn't show that they're right.", "quantities": [{"quantity": "the segregation energy on the site nearest the fault's middle, in eV", "methods_and_checks": ["Each energy is against a site far from the fault, and is negative where the fault binds the guest. r²SCAN relaxed a member in the DFT code, with plane waves and PAW, and any other functional is a single point on that structure, scaled to its own volume but for HSE06 and TASK. No segregation energy has been checked against a measurement."], "members": [{"member": "C on a site of Si, neutral", "r2SCAN": 0.024, "HSE06": 0.018, "PBEsol": 0.019}, {"member": "N on a site of Si, neutral, with its carrier, as in a heavily doped crystal", "r2SCAN": 0.016, "HSE06": 0.011, "PBEsol": 0.01}, {"member": "V on a site of Si, at a charge of +1", "note": "In r²SCAN the DFT code warned of lowered_symmetry. At some sites the cell has almost no gap, so a level is partly filled, and the guest needn't have the cell's charge. The cell has no gap at any site in r²SCAN, so this may be a neutral V beside a hole in the valence band.", "r2SCAN": 0.031, "HSE06": 0.017, "PBEsol": 0.05}], "agreement": {"margin": 0.01, "all methods": {"on_each_member's_sign": {"agree": 2, "disagree": 0, "too_close_to_tell": 1}, "on_each_pair's_order": {"agree": 0, "disagree": 0, "too_close_to_tell": 3}}, "HSE06 against r2SCAN": {"on_each_member's_sign": {"agree": 3, "disagree": 0}, "on_each_pair's_order": {"agree": 0, "disagree": 0, "too_close_to_tell": 3}, "mean_difference": -0.00833, "mean_absolute_difference_as_percent_of_the_mean_size": 35.2, "mean_absolute_difference_in_changes_between_members_as_percent_of_their_mean_size": null}, "PBEsol against r2SCAN": {"on_each_member's_sign": {"agree": 2, "disagree": 0, "too_close_to_tell": 1}, "on_each_pair's_order": {"agree": 1, "disagree": 0, "too_close_to_tell": 2}, "mean_difference": 0.00267, "mean_absolute_difference_as_percent_of_the_mean_size": 42.3, "mean_absolute_difference_in_changes_between_members_as_percent_of_their_mean_size": null}}}, {"quantity": "the segregation energy on the next site, 2.0 Å from the fault's middle, in eV", "methods_and_checks": ["Each energy is against a site far from the fault, and is negative where the fault binds the guest. r²SCAN relaxed a member in the DFT code, with plane waves and PAW, and any other functional is a single point on that structure, scaled to its own volume but for HSE06 and TASK. No segregation energy has been checked against a measurement."], "members": [{"member": "C on a site of Si, neutral", "r2SCAN": 0.053, "HSE06": 0.041, "PBEsol": 0.037}, {"member": "N on a site of Si, neutral, with its carrier, as in a heavily doped crystal", "r2SCAN": -0.024, "HSE06": -0.037}, {"member": "V on a site of Si, at a charge of +1", "note": "In r²SCAN the DFT code warned of lowered_symmetry. At some sites the cell has almost no gap, so a level is partly filled, and the guest needn't have the cell's charge. The cell has no gap at any site in r²SCAN, so this may be a neutral V beside a hole in the valence band.", "r2SCAN": 0.068, "HSE06": 0.05, "PBEsol": 0.088}]}]}